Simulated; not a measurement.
{"material": "Pm-3m TmIn₃(100) on F-43m SiC(110)", "family": "metals on semiconductors and insulators", "design": {"substrate": "SiC", "film": "TmIn3", "fit": 1}, "method": "One abrupt interface between two stoichiometric slabs in vacuum, at 0 K, with the film strained to the substrate. Indices are on the axes of each space group's standard setting. Each crystal was relaxed beforehand in r²SCAN+rVV10 in VASP. The learned potential PET-MAD ranked its faces and endings, and with D3 chose the arrangement, and but for magnetic metals and some other magnets set the film's thinning and inner displacements and each slab's far face, which DFT holds as they are. r²SCAN+rVV10 in our DFT code (PAW, 480 eV, dipole correction) relaxed up to 6 Å on each side of the interface, and the same atoms of each slab alone, for up to three pairs of endings. The values are those of the pair with the highest work of separation less the cost of its two cuts, which is the potential's less what the bare slabs gain in DFT. Band edges are those of the unstrained bulk crystals in HSE06, plus any spin–orbit shift from r²SCAN in VASP, lined up by the atoms' potentials in each slab's middle, and followed to the interface along any field there.", "check_against_measurements": {"summary": "The barriers were compared with published measurements on 249 pairs, whatever face was measured and with a pair's two barriers related by its measured gap, and were 0.45 eV off for electrons and 0.53 for holes (root mean square), with the largest misses on wide gaps. Their differences between two substrates under one metal beat predicting none, though for electrons only narrowly without the gaps of over 5 eV, but those between two metals on one substrate didn't: they were 0.44 eV off against 0.38, though 70% of those measured at 0.2 eV or more had the right sign. The works were compared with those of 62 pairs, mostly from liquid drops on ceramics or glass and then raised by 28% (the median by which the solid metals' calculated surface energies exceed their liquids' measured surface tensions), and were 0.76 J/m² too high on average, most of all on nitrides, SiC and diamond, and their differences were worse than predicting none (1.04 against 0.54 J/m²). The dipole is unchecked. Where two metals' barriers were calculated to differ by 0.65 eV or more, the measured difference was typically a third of that, so a ranking of metals is the calculation's, and may not hold in real contacts. The 25 electron barriers that were calculated at 0.6 eV or less, with 1.5 eV or more for holes, were 0.5 eV too low on average. About a fifth of the library was added after this comparison: most of its magnets, ordered alloys and semimetals, every crystal of over 24 atoms, and those with Pr, Nd or a noble gas. Eleven electron barriers with those metals, seven of them Cr's, were then 0.77 eV off, or 0.43 without Cr on BN, which was 2.2 eV too low. Three more were stopped unfinished.", "properties": {"electron barrier": {"bar": "missed, with an error in a change of substrate of 0.63 eV, against a bar of 0.40 and 1.31 for predicting no change", "least_change_taken_as_resolved": "0.65 eV"}, "hole barrier": {"bar": "missed, with an error in a change of substrate of 0.80 eV, against a bar of 0.40 and 1.71 for predicting no change", "least_change_taken_as_resolved": "0.8 eV"}}, "failed": {"a barrier's change between two metals on one substrate": "an error of 0.44 eV, against a bar of 0.40 and 0.38 for predicting no change", "work of separation": "an error in a change of 1.04 J/m², against a bar of 0.45 and 0.54 for predicting no change"}}, "known_limit": "Against measurements of liquid metals on crystals with a gap, this method's works of separation did worse than predicting no change. They are those of ideal, clean faces, and can be many times the measured ones, above all on diamond, SiC and nitrides. Where our DFT code holds a lanthanide's 4f shell in the core, it uses pslibrary's PAW files with an added f projector. That projector was set by agreement with VASP, so a repeat in VASP isn't wholly independent. Our DFT code often warns that a k-mesh, which is shifted off Γ, lacks the crystal's symmetry. For 107 bulk crystals with that warning, the HSE06 gaps were within 0.1 eV of VASP's. Its effect on the slabs is untested.", "warnings": ["The 4f electrons of Tm are held in the core, as for a trivalent atom, by pslibrary's PAW files with an added f projector that was set by agreement with VASP.", "Nothing tests how far the two crystals would react in time, or whether this interface could be grown. Other faces, endings or oxygen contents can give very different values."], "caution": "Some of these results are doubtful; see the notes after them.", "substrate": {"formula": "SiC", "space_group": "F-43m", "lattice_lengths_A": [4.35, 4.35, 4.35], "face": "(110)", "cells_in_the_ending": 1, "outer_planes_before_relaxing": "SiC, SiC at 1.5 Å", "on_the_relaxed_bare_face": "each element's outermost atom lies at a depth of 0.0 Å for C and 0.2 Å for Si", "hse06_gap_eV": 2.22, "r2scan_rvv10_gap_without_spin_orbit_coupling_eV": 1.68, "spin_orbit_coupling_included": false, "bare_ionisation_energy_eV": 6.72, "bare_electron_affinity_eV": 4.49}, "film": {"formula": "TmIn3", "space_group": "Pm-3m", "lattice_lengths_A": [4.554, 4.554, 4.554], "face": "(100)", "cells_in_the_ending": 1, "outer_planes_before_relaxing": "TmIn, In₂ at 2.3 Å", "on_the_relaxed_bare_face": "each element's outermost atom lies at a depth of 0.0 Å for In and 0.2 Å for Tm", "note": "The lattice lengths are the unstrained crystal's, and the bare levels the strained film's.", "bare_work_function_eV": 3.6}, "fit": "2 cells of TmIn₃(100) on 3 of SiC(110), with [010] along [001], in 40.1 Å² and 96 atoms; the film is strained by +1.3% and −4.5% in the plane and +1.8% along its normal", "values": {"electron_barrier_eV": 0.85, "hole_barrier_eV": 1.37, "work_of_separation_J_per_m2": 2.52, "shortest_distance_across_A": 2.28, "interface_dipole_eV": -1.74}, "standard_errors": {}, "definitions": {"electron_barrier_eV": "The substrate's conduction edge less the Fermi level.", "hole_barrier_eV": "The Fermi level less the substrate's valence edge.", "work_of_separation_J_per_m2": "The energy to part the interface into two relaxed slabs, with the film still strained.", "shortest_distance_across_A": "The shortest distance between an atom of the substrate and one of the film.", "interface_dipole_eV": "How far joining raises the film's levels against the substrate's, from where a common vacuum level puts them."}, "search": ["the learned potential PET-MAD, with D3's dispersion, relaxed 32 placings of 2 pairs of endings, and has a work of separation of 2.42 J/m² for this one", "SiC ends, before relaxing and in one cell of its face, in SiC, SiC at 1.5 Å", "TmIn₃ ends, before relaxing and in one cell of its face, in TmIn, In₂ at 2.3 Å", "the potential has no spin, and was given Y in place of Tm"], "other_endings": ["in the same DFT with TmIn₃ ending in In₂, TmIn at 2.3 Å, which ranks 0.65 J/m² behind: electron barrier 0.92 eV, hole barrier 1.31 eV, dipole −1.16 eV and work of separation 1.87 J/m², with a bare work function of 4.24 eV for TmIn₃ and In–C nearest across (its joined cell's furthest atom, of In, moved 1.39 Å; less sure, for states deep in a bare slab's gap and a rearranged joined cell)"], "bonding": "shortest distance across 2.28 Å (Tm–C, the film's atom first); contacts within 1.17 times their covalent radii and 0.7 Å of both atoms' shortest: Tm–C 7.5 per nm² at 2.28–2.55 Å, In–Si 5.0 per nm² at 2.69 Å, Tm–Si 2.5 per nm² at 2.70 Å", "structure": {"cell_A": [[0.0, 4.35, 0.0], [-9.228, 0.0, 0.0], [0.0, 0.0, 44.8]], "symbols": "Si C Si C Si C Si C Si C Si C Si C Si C Si C Si C Si C Si C Si C Si C Si C Si C Si C Si C Si C Si C Si C Si C Si C Si C Si C Si C Si C Si C Si C Si C Si C Si C Si C Si C Si C Si C In In Tm In In In Tm In In In Tm In In In Tm In In In Tm In In In Tm In", "substrate_atoms": 72, "positions_from_the_learned_potential_A": [[-4.62, 1.95, 7.09], [-6.15, 1.13, 6.85], [-6.15, 0.0, 8.32], [-4.62, 3.29, 8.36], [-4.62, 2.17, 9.93], [-6.15, 1.08, 9.9], [-6.15, 0.0, 11.44], [-4.62, 3.27, 11.45], [-4.61, 2.18, 12.98], [-6.15, 1.09, 12.98], [-6.15, 0.0, 14.52], [-4.61, 3.26, 14.52], [-4.61, 2.18, 16.06], [-6.15, 1.09, 16.06], [-6.15, 0.0, 17.59], [-4.61, 3.26, 17.59], [-4.61, 2.17, 19.13], [-6.15, 1.09, 19.12], [-6.15, 4.34, 20.63], [-4.61, 3.27, 20.66], [-4.62, 2.19, 22.22], [-6.15, 1.14, 22.13], [-6.15, 4.35, 23.57], [-4.67, 3.26, 23.72], [-1.54, 1.95, 7.09], [-3.08, 1.13, 6.85], [-3.08, 0.0, 8.32], [-1.54, 3.29, 8.36], [-1.54, 2.17, 9.93], [-3.08, 1.08, 9.9], [-3.08, 0.0, 11.44], [-1.54, 3.27, 11.45], [-1.54, 2.18, 12.98], [-3.08, 1.09, 12.98], [-3.08, 0.0, 14.52], [-1.54, 3.26, 14.52], [-1.54, 2.18, 16.06], [-3.08, 1.09, 16.06], [-3.08, 0.0, 17.59], [-1.54, 3.26, 17.59], [-1.54, 2.18, 19.13], [-3.07, 1.09, 19.14], [-3.07, 4.35, 20.67], [-1.54, 3.25, 20.68], [-1.54, 2.16, 22.23], [-3.08, 1.09, 22.23], [-3.1, 4.24, 23.69], [-1.54, 3.25, 23.71], [-7.69, 1.95, 7.09], [-0.0, 1.13, 6.85], [-0.0, 0.0, 8.32], [-7.69, 3.29, 8.36], [-7.69, 2.17, 9.93], [-0.0, 1.08, 9.9], [-0.0, 0.0, 11.44], [-7.69, 3.27, 11.45], [-7.69, 2.18, 12.98], [0.0, 1.09, 12.98], [-9.23, 0.0, 14.52], [-7.69, 3.26, 14.52], [-7.69, 2.18, 16.06], [-9.23, 1.09, 16.06], [-9.23, 0.0, 17.59], [-7.69, 3.26, 17.59], [-7.69, 2.17, 19.13], [-0.0, 1.09, 19.14], [-0.0, 4.35, 20.67], [-7.7, 3.26, 20.66], [-7.69, 2.19, 22.22], [-9.22, 1.09, 22.23], [-9.2, 4.24, 23.69], [-7.63, 3.26, 23.72], [-8.46, 2.66, 37.93], [-1.53, 0.48, 37.95], [-1.54, 2.66, 35.4], [-8.46, 0.49, 35.53], [-8.46, 2.66, 33.1], [-1.54, 0.49, 33.1], [-1.53, 2.66, 30.76], [-8.45, 0.49, 30.77], [-8.44, 2.68, 28.36], [-1.54, 0.49, 28.44], [-1.54, 2.69, 25.98], [-8.49, 0.54, 26.26], [-3.84, 2.66, 37.93], [-6.15, 0.48, 37.95], [-6.15, 2.66, 35.4], [-3.84, 0.49, 35.53], [-3.84, 2.66, 33.1], [-6.15, 0.49, 33.1], [-6.15, 2.65, 30.71], [-3.85, 0.49, 30.77], [-3.86, 2.68, 28.36], [-6.16, 0.47, 28.3], [-6.15, 2.61, 25.67], [-3.82, 0.54, 26.26]], "relaxed_positions_A": [[-4.62, 1.95, 7.09], [-6.15, 1.13, 6.85], [-6.15, 0.0, 8.32], [-4.62, 3.29, 8.36], [-4.62, 2.17, 9.93], [-6.15, 1.08, 9.9], [-6.15, 0.0, 11.44], [-4.62, 3.27, 11.45], [-4.61, 2.18, 12.98], [-6.15, 1.09, 12.98], [-6.15, 0.0, 14.52], [-4.61, 3.26, 14.52], [-4.61, 2.18, 16.06], [-6.15, 1.09, 16.06], [-6.15, 0.0, 17.59], [-4.61, 3.26, 17.59], [-4.61, 2.17, 19.14], [-6.15, 1.09, 19.13], [-6.15, 4.34, 20.66], [-4.61, 3.26, 20.67], [-4.62, 2.18, 22.24], [-6.15, 1.12, 22.16], [-6.15, 4.38, 23.64], [-4.67, 3.26, 23.75], [-1.54, 1.95, 7.09], [-3.08, 1.13, 6.85], [-3.08, 0.0, 8.32], [-1.54, 3.29, 8.36], [-1.54, 2.17, 9.93], [-3.08, 1.08, 9.9], [-3.08, 0.0, 11.44], [-1.54, 3.27, 11.45], [-1.54, 2.18, 12.98], [-3.08, 1.09, 12.98], [-3.08, 0.0, 14.52], [-1.54, 3.26, 14.52], [-1.54, 2.18, 16.06], [-3.08, 1.09, 16.06], [-3.08, 0.0, 17.59], [-1.54, 3.26, 17.59], [-1.54, 2.17, 19.14], [-3.07, 1.09, 19.14], [-3.07, 4.34, 20.68], [-1.54, 3.25, 20.68], [-1.54, 2.14, 22.23], [-3.08, 1.08, 22.24], [-3.1, 4.21, 23.67], [-1.54, 3.23, 23.72], [-7.69, 1.95, 7.09], [-0.0, 1.13, 6.85], [-0.0, 0.0, 8.32], [-7.69, 3.29, 8.36], [-7.69, 2.17, 9.93], [-0.0, 1.08, 9.9], [-0.0, 0.0, 11.44], [-7.69, 3.27, 11.45], [-7.69, 2.18, 12.98], [0.0, 1.09, 12.98], [-9.23, 0.0, 14.52], [-7.69, 3.26, 14.52], [-7.69, 2.18, 16.06], [-9.23, 1.09, 16.06], [-9.23, 0.0, 17.59], [-7.69, 3.26, 17.59], [-7.69, 2.17, 19.14], [-0.0, 1.09, 19.14], [-0.0, 4.34, 20.68], [-7.69, 3.26, 20.67], [-7.68, 2.18, 22.24], [-9.22, 1.08, 22.24], [-9.2, 4.21, 23.67], [-7.63, 3.26, 23.75], [-8.46, 2.74, 37.82], [-1.54, 0.57, 37.83], [-1.54, 2.74, 35.28], [-8.46, 0.57, 35.41], [-8.46, 2.75, 32.98], [-1.54, 0.57, 32.98], [-1.54, 2.75, 30.73], [-8.45, 0.57, 30.67], [-8.47, 2.77, 28.3], [-1.54, 0.57, 28.39], [-1.54, 2.81, 25.96], [-8.46, 0.64, 26.14], [-3.85, 2.74, 37.82], [-6.15, 0.57, 37.83], [-6.16, 2.74, 35.28], [-3.85, 0.57, 35.41], [-3.85, 2.75, 32.98], [-6.15, 0.57, 32.98], [-6.16, 2.74, 30.66], [-3.86, 0.57, 30.67], [-3.85, 2.77, 28.3], [-6.16, 0.54, 28.3], [-6.16, 2.67, 25.74], [-3.86, 0.64, 26.14]], "largest_force_eV_per_A": 0.032}, "notes_on_the_results": {"warnings": ["Alone, the slab of SiC has states deep in its gap, as a face that isn't fully reconstructed does. Its bare levels, the dipole and the work may therefore be far from a real surface's, and so may the line-up where the crystals hardly bond."]}, "run_times": ["structure search with the learned potential PET-MAD and D3 (96 atoms): 257 s on 16 vCPUs (AMD EPYC).", "r²SCAN+rVV10 potentials and edges of a bulk crystal in our DFT code (2 atoms): 6 s on 16 vCPUs (Intel Xeon).", "HSE06 band edges of a bulk crystal in our DFT code (2 atoms): 8 s on 16 vCPUs (Intel Xeon).", "r²SCAN+rVV10 relaxation of a slab in our DFT code, 5 runs (24 to 96 atoms): 43 to 188 s each on 16 vCPUs (Intel Xeon).", "r²SCAN+rVV10 single point of a slab in our DFT code, 5 runs (24 to 96 atoms): 33 to 237 s each on 16 vCPUs (Intel Xeon)."]}